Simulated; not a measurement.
{"material": "P-6m2 WN(10-10) on Fm-3m PbSe(100)", "family": "metals on semiconductors and insulators", "design": {"substrate": "PbSe", "film": "WN", "fit": 1}, "method": "One abrupt interface between two stoichiometric slabs in vacuum, at 0 K, with the film strained to the substrate. Indices are on the axes of each space group's standard setting. Each crystal was relaxed beforehand in r²SCAN+rVV10 in VASP. The learned potential PET-MAD ranked its faces and endings, and with D3 chose the arrangement, and but for magnetic metals and some other magnets set the film's thinning and inner displacements and each slab's far face, which DFT holds as they are. r²SCAN+rVV10 in our DFT code (PAW, 480 eV, dipole correction) relaxed up to 6 Å on each side of the interface, and the same atoms of each slab alone, for up to three pairs of endings. The values are those of the pair with the highest work of separation less the cost of its two cuts, which is the potential's less what the bare slabs gain in DFT. Band edges are those of the unstrained bulk crystals in HSE06, plus any spin–orbit shift, lined up by the atoms' potentials in each slab's middle, and followed to the interface along any field there. The spin–orbit shifts of PbSe are HSE06's own, on that build. They're how far the whole zone's edges move, against the mean potential, when the coupling is turned on.", "check_against_measurements": {"summary": "The barriers were compared with published measurements on 249 pairs, whatever face was measured and with a pair's two barriers related by its measured gap, and were 0.45 eV off for electrons and 0.53 for holes (root mean square), with the largest misses on wide gaps. Their differences between two substrates under one metal beat predicting none, though for electrons only narrowly without the gaps of over 5 eV, but those between two metals on one substrate didn't: they were 0.44 eV off against 0.38, though 70% of those measured at 0.2 eV or more had the right sign. The works were compared with those of 62 pairs, mostly from liquid drops on ceramics or glass and then raised by 28% (the median by which the solid metals' calculated surface energies exceed their liquids' measured surface tensions), and were 0.76 J/m² too high on average, most of all on nitrides, SiC and diamond, and their differences were worse than predicting none (1.04 against 0.54 J/m²). The dipole is unchecked. Where two metals' barriers were calculated to differ by 0.65 eV or more, the measured difference was typically a third of that, so a ranking of metals is the calculation's, and may not hold in real contacts. The 25 electron barriers that were calculated at 0.6 eV or less, with 1.5 eV or more for holes, were 0.5 eV too low on average. About a fifth of the library was added after this comparison: most of its magnets, ordered alloys and semimetals, every crystal of over 24 atoms, and those with Pr, Nd or a noble gas. Eleven electron barriers with those metals, seven of them Cr's, were then 0.77 eV off, or 0.43 without Cr on BN, which was 2.2 eV too low. Three more were stopped unfinished.", "properties": {"electron barrier": {"bar": "missed, with an error in a change of substrate of 0.63 eV, against a bar of 0.40 and 1.31 for predicting no change", "least_change_taken_as_resolved": "0.65 eV"}, "hole barrier": {"bar": "missed, with an error in a change of substrate of 0.80 eV, against a bar of 0.40 and 1.71 for predicting no change", "least_change_taken_as_resolved": "0.8 eV"}}, "failed": {"a barrier's change between two metals on one substrate": "an error of 0.44 eV, against a bar of 0.40 and 0.38 for predicting no change", "work of separation": "an error in a change of 1.04 J/m², against a bar of 0.45 and 0.54 for predicting no change"}}, "known_limit": "Against measurements of liquid metals on crystals with a gap, this method's works of separation did worse than predicting no change. They are those of ideal, clean faces, and can be many times the measured ones, above all on diamond, SiC and nitrides. Our DFT code often warns that a k-mesh, which is shifted off Γ, lacks the crystal's symmetry. For 107 bulk crystals with that warning, the HSE06 gaps were within 0.1 eV of VASP's. Its effect on the slabs is untested.", "warnings": ["Nothing tests how far the two crystals would react in time, or whether this interface could be grown. Other faces, endings or oxygen contents can give very different values."], "caution": "Some of these results are doubtful; see the notes after them.", "substrate": {"formula": "PbSe", "space_group": "Fm-3m", "lattice_lengths_A": [6.145, 6.145, 6.145], "face": "(100)", "cells_in_the_ending": 1, "outer_planes_before_relaxing": "PbSe, PbSe at 3.1 Å", "on_the_relaxed_bare_face": "each element's outermost atom lies at a depth of 0.0 Å for Se and 0.0 Å for Pb", "hse06_gap_eV": 0.15, "r2scan_rvv10_gap_without_spin_orbit_coupling_eV": 0.57, "spin_orbit_coupling_included": true, "bare_ionisation_energy_eV": 4.46, "bare_electron_affinity_eV": 4.3}, "film": {"formula": "WN", "space_group": "P-6m2", "lattice_lengths_A": [2.845, 2.845, 2.888], "face": "(10-10)", "cells_in_the_ending": 1, "outer_planes_before_relaxing": "N, W at 0.8 Å, N at 2.5 Å", "on_the_relaxed_bare_face": "each element's outermost atom lies at a depth of 0.0 Å for N and 0.7 Å for W", "note": "The lattice lengths are the unstrained crystal's, and the bare levels the strained film's.", "bare_work_function_eV": 5.05}, "fit": "9 cells of WN(10-10) on 4 of PbSe(100), with [0001] along [011], in 75.5 Å² and 154 atoms; the film is strained by +1.8% and +0.3% in the plane and −0.6% along its normal", "values": {"electron_barrier_eV": 0.3, "hole_barrier_eV": -0.14, "work_of_separation_J_per_m2": 0.53, "shortest_distance_across_A": 3.0, "interface_dipole_eV": 0.45}, "standard_errors": {"electron_barrier_eV": 0.2, "hole_barrier_eV": 0.2, "interface_dipole_eV": 0.2}, "definitions": {"electron_barrier_eV": "The substrate's conduction edge less the Fermi level.", "hole_barrier_eV": "The Fermi level less the substrate's valence edge.", "work_of_separation_J_per_m2": "The energy to part the interface into two relaxed slabs, with the film still strained.", "shortest_distance_across_A": "The shortest distance between an atom of the substrate and one of the film.", "interface_dipole_eV": "How far joining raises the film's levels against the substrate's, from where a common vacuum level puts them.", "standard_errors": "Rough allowances for tied endings, a field in a slab, charge in r²SCAN's bands or a semimetal's gap on the k-mesh. They aren't statistical, and leave out the method's own error."}, "search": ["the learned potential PET-MAD, with D3's dispersion, relaxed 32 placings, and has a work of separation of 0.52 J/m² for this one", "PbSe ends, before relaxing and in one cell of its face, in PbSe, PbSe at 3.1 Å", "WN ends, before relaxing and in one cell of its face, in N, W at 0.8 Å, N at 2.5 Å"], "other_endings": [], "bonding": "shortest distance across 3.00 Å (N–Pb, the film's atom first); contacts within 1.17 times their covalent radii and 0.7 Å of both atoms' shortest: none", "structure": {"cell_A": [[8.69, 0.0, 0.0], [0.0, 8.69, 0.0], [0.0, 0.0, 48.0]], "symbols": "Pb Se Pb Se Pb Se Pb Se Pb Se Pb Se Pb Se Pb Se Pb Se Pb Se Pb Se Pb Se Pb Se Pb Se Pb Se Pb Se Pb Se Pb Se Pb Se Pb Se Pb Se Pb Se Pb Se Pb Se Pb Se Pb Se Pb Se Pb Se Pb Se Pb Se Pb Se Pb Se W N W N W N W N W N W N W N W N W N W N W N W N W N W N W N W N W N W N W N W N W N W N W N W N W N W N W N W N W N W N W N W N W N W N W N W N W N W N W N W N W N W N W N W N W N", "substrate_atoms": 64, "positions_from_the_learned_potential_A": [[2.17, 2.17, 6.66], [8.69, 8.68, 6.64], [8.69, 8.69, 9.54], [2.17, 2.17, 9.55], [2.17, 2.17, 12.75], [0.0, 0.0, 12.75], [0.0, 0.0, 15.82], [2.17, 2.17, 15.82], [2.17, 2.17, 18.89], [0.0, 0.0, 18.89], [0.0, 0.0, 21.97], [2.17, 2.17, 21.97], [2.16, 2.18, 25.19], [0.0, 8.69, 25.17], [8.62, 0.01, 28.18], [2.15, 2.22, 28.03], [2.17, 6.52, 6.66], [8.69, 4.34, 6.64], [8.69, 4.34, 9.54], [2.17, 6.51, 9.55], [2.17, 6.52, 12.75], [0.0, 4.35, 12.75], [0.0, 4.35, 15.82], [2.17, 6.52, 15.82], [2.17, 6.52, 18.89], [0.0, 4.35, 18.89], [0.0, 4.35, 21.97], [2.17, 6.52, 21.97], [2.16, 6.5, 25.19], [8.67, 4.34, 25.12], [0.02, 4.35, 28.18], [2.16, 6.46, 28.03], [6.51, 2.17, 6.66], [4.34, 8.68, 6.64], [4.34, 8.69, 9.54], [6.51, 2.17, 9.55], [6.52, 2.17, 12.75], [4.35, 0.0, 12.75], [4.35, 0.0, 15.82], [6.52, 2.17, 15.82], [6.52, 2.17, 18.89], [4.35, 0.0, 18.89], [4.35, 0.0, 21.97], [6.52, 2.17, 21.97], [6.5, 2.17, 25.14], [4.32, 8.69, 25.18], [4.39, 8.69, 28.18], [6.51, 2.14, 27.95], [6.51, 6.52, 6.66], [4.34, 4.34, 6.64], [4.34, 4.34, 9.54], [6.51, 6.51, 9.55], [6.52, 6.52, 12.75], [4.35, 4.35, 12.75], [4.35, 4.35, 15.82], [6.52, 6.52, 15.82], [6.52, 6.52, 18.89], [4.35, 4.35, 18.89], [4.35, 4.35, 21.97], [6.52, 6.52, 21.97], [6.5, 6.52, 25.15], [4.34, 4.34, 25.12], [4.3, 4.35, 28.18], [6.5, 6.54, 27.95], [5.03, 0.01, 41.36], [6.48, 7.26, 40.67], [5.03, 7.25, 39.02], [6.47, 5.81, 38.18], [5.02, 0.01, 36.56], [6.47, 7.25, 35.75], [5.02, 7.25, 34.11], [6.48, 5.8, 33.35], [5.04, 0.01, 31.71], [6.48, 7.25, 31.04], [7.92, 0.01, 41.36], [0.69, 7.26, 40.67], [7.93, 7.25, 39.02], [0.68, 5.81, 38.18], [7.92, 0.01, 36.56], [0.68, 7.25, 35.75], [7.92, 7.25, 34.11], [0.68, 5.8, 33.33], [7.92, 0.01, 31.71], [0.68, 7.25, 31.01], [2.13, 0.01, 41.36], [3.58, 7.26, 40.67], [2.14, 7.25, 39.02], [3.58, 5.81, 38.18], [2.13, 0.01, 36.56], [3.57, 7.25, 35.75], [2.13, 7.25, 34.09], [3.58, 5.8, 33.33], [2.13, 0.01, 31.7], [3.59, 7.25, 31.01], [5.03, 5.81, 41.36], [6.48, 4.36, 40.67], [5.03, 4.36, 39.02], [6.47, 2.91, 38.18], [5.02, 5.81, 36.56], [6.47, 4.36, 35.75], [5.02, 4.35, 34.11], [6.48, 2.91, 33.35], [5.04, 5.81, 31.7], [6.48, 4.35, 31.0], [7.92, 5.81, 41.36], [0.69, 4.36, 40.67], [7.93, 4.36, 39.02], [0.68, 2.91, 38.18], [7.92, 5.81, 36.56], [0.68, 4.36, 35.75], [7.92, 4.35, 34.11], [0.68, 2.91, 33.33], [7.92, 5.81, 31.7], [0.67, 4.35, 30.98], [2.13, 5.81, 41.36], [3.58, 4.36, 40.67], [2.14, 4.36, 39.02], [3.58, 2.91, 38.18], [2.13, 5.81, 36.56], [3.57, 4.36, 35.75], [2.13, 4.35, 34.08], [3.58, 2.91, 33.33], [2.13, 5.81, 31.67], [3.59, 4.35, 30.98], [5.03, 2.91, 41.36], [6.48, 1.46, 40.67], [5.03, 1.46, 39.02], [6.47, 0.01, 38.18], [5.02, 2.91, 36.56], [6.47, 1.46, 35.75], [5.02, 1.46, 34.11], [6.48, 0.01, 33.37], [5.04, 2.89, 31.7], [6.48, 1.45, 31.04], [7.92, 2.91, 41.36], [0.69, 1.46, 40.67], [7.93, 1.46, 39.02], [0.68, 0.01, 38.18], [7.92, 2.91, 36.56], [0.68, 1.46, 35.75], [7.92, 1.46, 34.11], [0.68, 0.01, 33.35], [7.92, 2.89, 31.7], [0.67, 1.44, 31.0], [2.13, 2.91, 41.36], [3.58, 1.46, 40.67], [2.14, 1.46, 39.02], [3.58, 0.01, 38.18], [2.13, 2.91, 36.56], [3.57, 1.46, 35.75], [2.13, 1.46, 34.09], [3.58, 0.01, 33.35], [2.13, 2.9, 31.67], [3.59, 1.44, 31.01]], "relaxed_positions_A": [[2.17, 2.17, 6.66], [8.69, 8.68, 6.64], [8.69, 8.69, 9.54], [2.17, 2.17, 9.55], [2.17, 2.17, 12.75], [0.0, 0.0, 12.75], [0.0, 0.0, 15.82], [2.17, 2.17, 15.82], [2.17, 2.17, 18.89], [0.0, 0.0, 18.89], [0.0, 0.0, 21.97], [2.17, 2.17, 21.97], [2.17, 2.18, 25.14], [0.0, 8.69, 25.16], [8.65, 0.0, 28.09], [2.17, 2.2, 28.07], [2.17, 6.52, 6.66], [8.69, 4.34, 6.64], [8.69, 4.34, 9.54], [2.17, 6.51, 9.55], [2.17, 6.52, 12.75], [0.0, 4.35, 12.75], [0.0, 4.35, 15.82], [2.17, 6.52, 15.82], [2.17, 6.52, 18.89], [0.0, 4.35, 18.89], [0.0, 4.35, 21.97], [2.17, 6.52, 21.97], [2.17, 6.51, 25.13], [8.69, 4.34, 25.1], [-0.01, 4.34, 28.06], [2.17, 6.49, 28.07], [6.51, 2.17, 6.66], [4.34, 8.68, 6.64], [4.34, 8.69, 9.54], [6.51, 2.17, 9.55], [6.52, 2.17, 12.75], [4.35, 0.0, 12.75], [4.35, 0.0, 15.82], [6.52, 2.17, 15.82], [6.52, 2.17, 18.89], [4.35, 0.0, 18.89], [4.35, 0.0, 21.97], [6.52, 2.17, 21.97], [6.51, 2.17, 25.1], [4.33, 8.69, 25.17], [4.37, 8.69, 28.1], [6.51, 2.17, 27.96], [6.51, 6.52, 6.66], [4.34, 4.34, 6.64], [4.34, 4.34, 9.54], [6.51, 6.51, 9.55], [6.52, 6.52, 12.75], [4.35, 4.35, 12.75], [4.35, 4.35, 15.82], [6.52, 6.52, 15.82], [6.52, 6.52, 18.89], [4.35, 4.35, 18.89], [4.35, 4.35, 21.97], [6.52, 6.52, 21.97], [6.51, 6.51, 25.1], [4.33, 4.34, 25.11], [4.34, 4.34, 28.06], [6.51, 6.51, 27.97], [5.03, 0.01, 41.39], [6.49, 7.25, 40.7], [5.04, 7.25, 39.06], [6.48, 5.8, 38.22], [5.03, 0.01, 36.59], [6.48, 7.25, 35.78], [5.03, 7.24, 34.13], [6.48, 5.79, 33.38], [5.03, 0.01, 31.72], [6.47, 7.26, 31.05], [7.93, 0.01, 41.39], [0.69, 7.25, 40.7], [7.94, 7.25, 39.06], [0.69, 5.8, 38.22], [7.93, 0.01, 36.59], [0.68, 7.25, 35.78], [7.93, 7.24, 34.13], [0.7, 5.8, 33.34], [7.92, 0.01, 31.72], [0.66, 7.26, 31.02], [2.14, 0.01, 41.39], [3.59, 7.25, 40.7], [2.14, 7.25, 39.06], [3.58, 5.8, 38.22], [2.13, 0.01, 36.59], [3.58, 7.25, 35.78], [2.13, 7.24, 34.11], [3.56, 5.8, 33.35], [2.13, 0.01, 31.71], [3.6, 7.26, 31.02], [5.03, 5.8, 41.39], [6.49, 4.35, 40.7], [5.04, 4.35, 39.06], [6.48, 2.9, 38.22], [5.03, 5.8, 36.59], [6.48, 4.35, 35.78], [5.02, 4.35, 34.12], [6.48, 2.91, 33.38], [5.03, 5.81, 31.71], [6.47, 4.35, 31.02], [7.93, 5.8, 41.39], [0.69, 4.35, 40.7], [7.94, 4.35, 39.06], [0.69, 2.9, 38.22], [7.93, 5.8, 36.59], [0.68, 4.35, 35.78], [7.93, 4.35, 34.12], [0.7, 2.91, 33.34], [7.92, 5.81, 31.71], [0.66, 4.35, 30.98], [2.14, 5.8, 41.39], [3.59, 4.35, 40.7], [2.14, 4.35, 39.06], [3.58, 2.9, 38.22], [2.13, 5.8, 36.59], [3.58, 4.35, 35.78], [2.13, 4.35, 34.1], [3.56, 2.91, 33.35], [2.13, 5.81, 31.66], [3.59, 4.35, 30.98], [5.03, 2.9, 41.39], [6.49, 1.46, 40.7], [5.04, 1.46, 39.06], [6.48, 0.01, 38.22], [5.03, 2.9, 36.59], [6.48, 1.45, 35.78], [5.02, 1.47, 34.13], [6.48, 0.01, 33.39], [5.03, 2.9, 31.71], [6.47, 1.44, 31.05], [7.93, 2.9, 41.39], [0.69, 1.46, 40.7], [7.94, 1.46, 39.06], [0.69, 0.01, 38.22], [7.93, 2.9, 36.59], [0.68, 1.45, 35.78], [7.92, 1.47, 34.13], [0.68, 0.01, 33.37], [7.92, 2.9, 31.71], [0.66, 1.45, 31.02], [2.14, 2.9, 41.39], [3.59, 1.46, 40.7], [2.14, 1.46, 39.06], [3.58, 0.01, 38.22], [2.13, 2.9, 36.59], [3.58, 1.45, 35.78], [2.13, 1.46, 34.11], [3.58, 0.01, 33.38], [2.13, 2.9, 31.66], [3.6, 1.45, 31.02]], "largest_force_eV_per_A": 0.045}, "notes_on_the_results": {"warnings": ["Spin–orbit coupling may close or invert PbSe's gap, so its edges may be out by a few tenths of an eV.", "The Fermi level has reached r²SCAN's own valence band, whose carriers hold it back, so the barriers are less sure. The edges are read just behind the relaxed atoms.", "A negative barrier's size isn't reliable, since the edges were corrected after the charge had settled, and the k-mesh misses the band's extremum. It means that there is little or no barrier, and that the other is about the gap.", "The comparison with measurements had no search of the whole zone, and took every spin–orbit shift from r²SCAN, so it doesn't test how the edges of PbSe are found here."]}, "run_times": ["structure search with the learned potential PET-MAD and D3 (154 atoms): 233 s on 16 vCPUs (AMD EPYC).", "r²SCAN+rVV10 potentials and edges of a bulk crystal in our DFT code (2 atoms): 4 s on 16 vCPUs (AMD EPYC).", "HSE06 band edges of a bulk crystal in our DFT code (2 atoms): 6 s on 16 vCPUs (AMD EPYC).", "r²SCAN+rVV10 relaxation of a slab in our DFT code, 3 runs (64 to 154 atoms): 58 to 318 s each on 16 vCPUs (AMD EPYC, Intel Xeon).", "r²SCAN+rVV10 single point of a slab in our DFT code, 3 runs (64 to 154 atoms): 47 to 357 s each on 16 vCPUs (AMD EPYC).", "HSE06 band edges of PbSe, at listed points and over the zone, in our DFT code (2 atoms): 9 s on 16 vCPUs (Intel Xeon).", "HSE06 band edges of PbSe over the zone, without and with spin–orbit coupling, each started from r²SCAN, in our DFT code (2 atoms): 41 s on 16 vCPUs (Intel Xeon)."]}